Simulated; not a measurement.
{"formula": "Ag3SeAt", "space_group": "P2_1", "property": "electric field gradients and quadrupole couplings", "method": {"name": "r²SCAN+rVV10", "program": "dft", "known_error": "In our tests on 74 crystals, 83 quadrupole couplings of various elements lay typically 10% from the measured ones, and within 25% four times in five, though small ones can be far off."}, "notes": ["The gradients are for atoms at rest. Vzz is the tensor's principal value of largest size. A site's number counts its element's sites in the structure's order.", "Spin–orbit coupling is left out, which can move the gradients at and beside At. In our tests it moved some heavy elements' by next to nothing, and Bi's in Bi₂Se₃ by over half.", "We haven't compared a gradient at At with measurement, so the known error doesn't cover it.", "The remaining notes are on the crystal's structure and ground state.", "Nearly all the compounds of At from which the hull is built are copies of like elements' compounds, so a missing competing phase is likelier than usual.", "Spin–orbit coupling, left out unless a result names it, is strong in At. In our r²SCAN tests it raised four astatides' formation energies by 0.2 eV per At atom, lowered KAtF₄'s by as much, and narrowed the astatides' gaps by up to 0.9 eV.", "r²SCAN+rVV10 puts Cu's and Ag's filled d levels too high, so such a compound's gap is typically 0.6 to 1.1 eV too narrow, and can close.", "With spin–orbit coupling a gap in r²SCAN+rVV10 is usually too narrow, so it needn't be nearer the real one than the gap without."], "caution": "Some of these results are doubtful; see the notes after them.", "structure": {"cell": {"a": 4.729, "b": 4.923, "c": 10.806, "beta": 90.18}, "sites": [["Ag", "2a", -0.03, -0.0043, 0.1775], ["Ag", "2a", 0.1212, 0.817, 0.4546], ["Ag", "2a", 0.2416, 0, 0.7136], ["Se", "2a", 0.3616, 0.5049, 0.6244], ["At", "2a", 0.2714, 0.495, 0.1018]], "relaxed_in": "r²SCAN+rVV10", "starting_structure": "a guess, made by putting other elements into another crystal's structure, with its cell estimated from like compounds, by learned potentials and a fit to DFT's volumes"}, "values": {"sites": {"Ag1": {"Vzz_1e21_V_per_m2": 7.79, "asymmetry": 0.4, "Vzz_axis": "at 88° to its shortest bond (to Se)"}, "Ag2": {"Vzz_1e21_V_per_m2": 9.25, "asymmetry": 0.81, "Vzz_axis": "at 89° to its shortest bond (to Se)"}, "Ag3": {"Vzz_1e21_V_per_m2": -6.94, "asymmetry": 0.38, "Vzz_axis": "at 21° to its shortest bond (to Se)"}, "Se": {"Vzz_1e21_V_per_m2": -9.13, "asymmetry": 0.56}, "At": {"Vzz_1e21_V_per_m2": 20.3, "asymmetry": 0.77}}}, "ground_state": {"method": "r²SCAN+rVV10", "program": "dft", "energy_above_hull_meV_per_atom": 21, "magnetic_order": "none"}, "notes_on_the_results": {"notes": ["By Löwdin's projections, Ag1's d orbitals hold 9.92 electrons, and dxy + dx²−y² − (dxz + dyz)/2 − dz² is −0.03, with z along the axis of Vzz; Ag2's d orbitals hold 9.87 electrons, and dxy + dx²−y² − (dxz + dyz)/2 − dz² is −0.01, with z along the axis of Vzz; Ag3's d orbitals hold 9.91 electrons, and dxy + dx²−y² − (dxz + dyz)/2 − dz² is +0.03, with z along the axis of Vzz. These counts move charge from anions to cations, so they compare only between sites with like neighbours, and to about 0.03 electron. A positive imbalance makes Vzz more positive, but uneven p orbitals, which aren't counted, often outweigh it.", "Where the asymmetry is near 1, Vzz's sign and axis say little.", "The remaining notes are on the crystal's structure and ground state.", "The crystal's relaxation moved far from the starting structure.", "The crystal's strongest bonds, judged by their lengths, formed layers before its relaxation, and now form a three-dimensional network."]}, "run_times": {"this_property": ["r²SCAN+rVV10 single point with electric field gradients (10 atoms, 168 k-points): 11 s on 16 vCPUs (AMD EPYC).", "r²SCAN+rVV10 single point (10 atoms, 168 k-points): 14 s on 16 vCPUs (AMD EPYC).", "Together these used 6.7 vCPU-minutes."]}}